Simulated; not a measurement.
{"material": "P-4m2 InGaP₂(112) [zincblende (110)] on P6₃mc GaN(11-20)", "family": "junctions of semiconductors and insulators", "design": {"substrate": "GaN", "film": "InGaP2", "fit": 1}, "method": "One abrupt interface between two stoichiometric slabs in vacuum, at 0 K, with the film strained to the substrate. Indices are on the axes of each space group's standard setting. Each crystal was relaxed beforehand in r²SCAN+rVV10 in VASP. The learned potential PET-MAD ranked its faces and endings, and with D3 chose the arrangement, and but for magnetic metals and some other magnets set the film's thinning and inner displacements and each slab's far face, which DFT holds as they are. r²SCAN+rVV10 in our DFT code (PAW, 480 eV, dipole correction) relaxed up to 6 Å on each side of the interface, and the same atoms of each slab alone, for up to three pairs of endings. The values are those of the pair with the highest work of separation less the cost of its two cuts, which is the potential's less what the bare slabs gain in DFT. Band edges are those of the unstrained bulk crystals in HSE06, plus any spin–orbit shift from r²SCAN in VASP, lined up by the atoms' potentials in each slab's middle, and followed to the interface along any field there.", "check_against_measurements": {"summary": "The valence offsets were compared with published measurements on 103 pairs, whatever face was measured, and the conduction offsets on 40, many of them derived from measured gaps. They were 0.91 and 0.93 eV off (root mean square). Half of the valence offsets were within 0.38 eV, but 19 missed by over 1 eV, and the worst by 3.9 eV. Sorted afterwards, those with a face that is said to be made neutral by a partly filled plane, or with a warning of a field, did no better than predicting no change, and those with a gap of over 6 eV were about 1.2 eV off. The work and the dipole are unchecked. About a fifth of the library was added after this comparison: most of its magnets, ordered alloys and semimetals, every crystal of over 24 atoms, and those with Pr, Nd or a noble gas.", "properties": {"valence offset": {"bar": "missed, with a mean error in a change of 0.92 eV, against a bar of 0.35 and 1.76 for predicting no change", "least_change_taken_as_resolved": "0.95 eV"}, "conduction offset": {"bar": "missed, with a mean error in a change of 0.70 eV, against a bar of 0.35 and 1.42 for predicting no change", "least_change_taken_as_resolved": "0.95 eV"}}}, "warnings": ["InGaP₂ is a small ordered cell, which stands for a crystal whose mixed atoms are usually disordered. Its gap and band edges may differ from a random one's by a few tenths of an eV.", "Nothing tests how far the two crystals would react in time, or whether this interface could be grown. Other faces, endings or oxygen contents can give very different values."], "substrate": {"formula": "GaN", "space_group": "P6_3mc", "lattice_lengths_A": [3.182, 3.182, 5.183], "face": "(11-20)", "cells_in_the_ending": 1, "outer_planes_before_relaxing": "Ga₂N₂, Ga₂N₂ at 1.6 Å", "on_the_relaxed_bare_face": "each element's outermost atom lies at a depth of 0.0 Å for N and 0.2 Å for Ga", "hse06_gap_eV": 3.2, "r2scan_rvv10_gap_without_spin_orbit_coupling_eV": 2.32, "spin_orbit_coupling_included": true, "bare_ionisation_energy_eV": 6.62, "bare_electron_affinity_eV": 3.43}, "film": {"formula": "InGaP2", "space_group": "P-4m2", "lattice_lengths_A": [3.985, 3.985, 5.709], "face": "(112)", "cells_in_the_ending": 1, "outer_planes_before_relaxing": "InGaP₂, InGaP₂ at 2.1 Å", "on_the_relaxed_bare_face": "each element's outermost atom lies at a depth of 0.0 Å for P, 0.7 Å for In and 0.8 Å for Ga", "note": "The lattice lengths are the unstrained crystal's, and the bare levels the strained film's.", "hse06_gap_eV": 1.78, "r2scan_rvv10_gap_without_spin_orbit_coupling_eV": 1.39, "spin_orbit_coupling_included": true, "bare_ionisation_energy_eV": 5.49, "bare_electron_affinity_eV": 3.71}, "fit": "2 cells of InGaP₂(112) on 3 of GaN(11-20), with [1-10] along [1-100], in 85.7 Å² and 232 atoms; the film is strained by −2.2% and −3.1% in the plane and +1.8% along its normal", "values": {"valence_offset_eV": 1.35, "conduction_offset_eV": -0.07, "work_of_separation_J_per_m2": 1.31, "shortest_distance_across_A": 1.78, "interface_dipole_eV": 0.21, "alignment": "between types I and II, as the two conduction edges are nearly level"}, "standard_errors": {}, "definitions": {"valence_offset_eV": "The film's valence edge less the substrate's.", "conduction_offset_eV": "The film's conduction edge less the substrate's.", "work_of_separation_J_per_m2": "The energy to part the interface into two relaxed slabs, with the film still strained.", "shortest_distance_across_A": "The shortest distance between an atom of the substrate and one of the film.", "interface_dipole_eV": "How far joining raises the film's levels against the substrate's, from where a common vacuum level puts them."}, "search": ["the learned potential PET-MAD, with D3's dispersion, relaxed 32 placings, and has a work of separation of 1.30 J/m² for this one", "GaN ends, before relaxing and in one cell of its face, in Ga₂N₂, Ga₂N₂ at 1.6 Å", "InGaP₂ ends, before relaxing and in one cell of its face, in InGaP₂, InGaP₂ at 2.1 Å", "InGaP₂'s indices are on its ordered cell's axes, and its (112) is the (110) face of its parent zincblende"], "other_endings": [], "bonding": "shortest distance across 1.78 Å (P–N, the film's atom first); contacts within 1.17 times their covalent radii and 0.7 Å of both atoms' shortest: P–N 2.3 per nm² at 1.78–1.80 Å, Ga–N 2.3 per nm² at 2.01–2.08 Å, In–N 1.2 per nm² at 2.14 Å, P–Ga 3.5 per nm² at 2.29–2.39 Å, Ga–Ga 1.2 per nm² at 2.42 Å, In–Ga 1.2 per nm² at 2.48 Å", "structure": {"cell_A": [[0.0, 5.512, 0.0], [-15.548, 0.0, 0.0], [0.0, 0.0, 53.76]], "symbols": "Ga Ga N N Ga Ga N N Ga Ga N N Ga Ga N N Ga Ga N N Ga Ga N N Ga Ga N N Ga Ga N N Ga Ga N N Ga Ga N N Ga Ga N N Ga Ga N N Ga Ga N N Ga Ga N N Ga Ga N N Ga Ga N N Ga Ga N N Ga Ga N N Ga Ga N N Ga Ga N N Ga Ga N N Ga Ga N N Ga Ga N N Ga Ga N N Ga Ga N N Ga Ga N N Ga Ga N N Ga Ga N N Ga Ga N N Ga Ga N N Ga Ga N N Ga Ga N N Ga Ga N N Ga Ga N N Ga Ga N N Ga Ga N N P In Ga P P In Ga P P In Ga P P In Ga P P In Ga P P In Ga P P In Ga P P In Ga P P In Ga P P In Ga P P In Ga P P In Ga P P In Ga P P In Ga P P In Ga P P In Ga P P In Ga P P In Ga P P In Ga P P In Ga P P In Ga P P In Ga P", "substrate_atoms": 144, "positions_from_the_learned_potential_A": [[-5.31, 0.73, 7.11], [-7.9, 4.78, 7.11], [-7.12, 0.93, 6.88], [-9.71, 4.57, 6.88], [-5.18, 3.65, 8.43], [-7.77, 1.86, 8.43], [-7.13, 3.68, 8.47], [-9.72, 1.84, 8.47], [-5.19, 0.91, 10.08], [-7.78, 4.6, 10.08], [-7.14, 0.93, 10.06], [-9.73, 4.58, 10.06], [-5.18, 3.67, 11.65], [-7.77, 1.84, 11.65], [-7.14, 3.67, 11.65], [-9.73, 1.84, 11.65], [-5.18, 0.92, 13.24], [-7.77, 4.59, 13.24], [-7.14, 0.92, 13.24], [-9.73, 4.59, 13.24], [-5.18, 3.67, 14.83], [-7.77, 1.84, 14.83], [-7.14, 3.67, 14.83], [-9.73, 1.84, 14.83], [-5.18, 0.92, 16.42], [-7.77, 4.59, 16.42], [-7.14, 0.92, 16.42], [-9.73, 4.59, 16.42], [-5.18, 3.67, 18.01], [-7.77, 1.84, 18.01], [-7.14, 3.67, 18.01], [-9.73, 1.84, 18.01], [-5.18, 0.92, 19.59], [-7.77, 4.6, 19.58], [-7.13, 0.92, 19.59], [-9.73, 4.59, 19.6], [-5.18, 3.69, 21.18], [-7.78, 1.86, 21.14], [-7.13, 3.68, 21.18], [-9.73, 1.82, 21.16], [-5.2, 0.95, 22.75], [-7.77, 4.63, 22.72], [-7.15, 0.94, 22.69], [-9.72, 4.55, 22.74], [-5.2, 3.75, 24.41], [-7.67, 1.76, 24.36], [-7.26, 3.79, 24.43], [-9.64, 1.73, 24.27], [-0.13, 0.73, 7.11], [-2.72, 4.78, 7.11], [-1.93, 0.93, 6.88], [-4.52, 4.57, 6.88], [-0.0, 3.65, 8.43], [-2.59, 1.86, 8.43], [-1.95, 3.68, 8.47], [-4.54, 1.84, 8.47], [-0.01, 0.91, 10.08], [-2.6, 4.6, 10.08], [-1.96, 0.93, 10.06], [-4.55, 4.58, 10.06], [-0.0, 3.67, 11.65], [-2.59, 1.84, 11.65], [-1.95, 3.67, 11.65], [-4.54, 1.84, 11.65], [-0.0, 0.92, 13.24], [-2.59, 4.59, 13.24], [-1.95, 0.92, 13.24], [-4.54, 4.59, 13.24], [-0.0, 3.67, 14.83], [-2.59, 1.84, 14.83], [-1.95, 3.67, 14.83], [-4.54, 1.84, 14.83], [-0.0, 0.92, 16.42], [-2.59, 4.59, 16.42], [-1.95, 0.92, 16.42], [-4.54, 4.59, 16.42], [-0.0, 3.67, 18.01], [-2.59, 1.84, 18.01], [-1.95, 3.67, 18.01], [-4.54, 1.84, 18.01], [-0.0, 0.91, 19.61], [-2.59, 4.6, 19.59], [-1.94, 0.92, 19.59], [-4.54, 4.6, 19.6], [-0.01, 3.66, 21.23], [-2.58, 1.85, 21.17], [-1.95, 3.68, 21.16], [-4.53, 1.86, 21.18], [-0.03, 0.85, 22.86], [-2.63, 4.58, 22.75], [-1.96, 0.9, 22.75], [-4.6, 4.63, 22.78], [-0.14, 3.53, 24.43], [-2.73, 1.9, 24.31], [-2.01, 3.61, 24.23], [-4.71, 1.9, 24.38], [-10.49, 0.73, 7.11], [-13.08, 4.78, 7.11], [-12.3, 0.93, 6.88], [-14.89, 4.57, 6.88], [-10.37, 3.65, 8.43], [-12.96, 1.86, 8.43], [-12.32, 3.68, 8.47], [-14.91, 1.84, 8.47], [-10.37, 0.91, 10.08], [-12.96, 4.6, 10.08], [-12.33, 0.93, 10.06], [-14.92, 4.58, 10.06], [-10.37, 3.67, 11.65], [-12.96, 1.84, 11.65], [-12.32, 3.67, 11.65], [-14.91, 1.84, 11.65], [-10.37, 0.92, 13.24], [-12.96, 4.59, 13.24], [-12.32, 0.92, 13.24], [-14.91, 4.59, 13.24], [-10.37, 3.67, 14.83], [-12.96, 1.84, 14.83], [-12.32, 3.67, 14.83], [-14.91, 1.84, 14.83], [-10.37, 0.92, 16.42], [-12.96, 4.59, 16.42], [-12.32, 0.92, 16.42], [-14.91, 4.59, 16.42], [-10.37, 3.67, 18.01], [-12.96, 1.84, 18.01], [-12.32, 3.67, 18.01], [-14.91, 1.84, 18.01], [-10.37, 0.91, 19.57], [-12.97, 4.59, 19.6], [-12.32, 0.92, 19.61], [-14.91, 4.58, 19.64], [-10.37, 3.65, 21.16], [-12.98, 1.85, 21.16], [-12.32, 3.69, 21.23], [-14.91, 1.8, 21.27], [-10.31, 0.87, 22.72], [-12.95, 4.66, 22.78], [-12.27, 0.96, 22.79], [-14.88, 4.53, 22.9], [-10.14, 3.55, 24.33], [-12.92, 2.02, 24.2], [-12.13, 3.78, 24.48], [-14.77, 1.76, 24.49], [-3.93, 4.61, 46.88], [-6.01, 0.22, 46.17], [-9.82, 0.15, 46.12], [-8.01, 4.37, 46.69], [-9.78, 1.9, 44.59], [-4.03, 3.36, 44.64], [-7.92, 3.31, 44.55], [-6.06, 1.92, 44.37], [-7.87, 4.66, 42.58], [-9.91, 0.58, 42.45], [-5.99, 0.54, 42.44], [-4.14, 4.62, 42.41], [-5.94, 1.92, 40.52], [-7.97, 3.35, 40.43], [-4.08, 3.32, 40.43], [-9.99, 1.91, 40.34], [-4.03, 4.67, 38.48], [-6.05, 0.6, 38.39], [-9.93, 0.56, 38.38], [-8.07, 4.66, 38.29], [-9.88, 1.92, 36.44], [-4.14, 3.35, 36.35], [-8.02, 3.32, 36.34], [-6.15, 1.91, 36.25], [-7.96, 4.67, 34.4], [-9.99, 0.6, 34.31], [-6.1, 0.56, 34.3], [-4.24, 4.66, 34.21], [-6.05, 1.92, 32.36], [-8.07, 3.35, 32.27], [-4.18, 3.32, 32.26], [-2.32, 1.91, 32.17], [-4.12, 4.7, 30.39], [-6.17, 0.59, 30.2], [-10.04, 0.57, 30.21], [-8.2, 4.66, 30.04], [-10.01, 1.94, 28.24], [-4.18, 3.3, 28.33], [-8.09, 3.28, 28.07], [-6.24, 1.94, 28.1], [-8.33, 4.18, 25.78], [-2.29, 0.18, 26.1], [-5.9, 1.1, 25.88], [-4.59, 4.77, 26.36], [-11.7, 4.61, 46.88], [-13.79, 0.22, 46.17], [-2.04, 0.15, 46.12], [-0.23, 4.37, 46.69], [-2.01, 1.9, 44.59], [-11.81, 3.36, 44.64], [-0.15, 3.31, 44.55], [-13.83, 1.92, 44.37], [-0.1, 4.66, 42.58], [-2.13, 0.58, 42.45], [-13.76, 0.54, 42.44], [-11.91, 4.62, 42.41], [-13.72, 1.92, 40.52], [-0.2, 3.35, 40.43], [-11.85, 3.32, 40.43], [-2.22, 1.91, 40.34], [-11.8, 4.67, 38.48], [-13.83, 0.6, 38.39], [-2.16, 0.56, 38.38], [-0.3, 4.66, 38.29], [-2.11, 1.92, 36.44], [-11.91, 3.35, 36.35], [-0.24, 3.32, 36.34], [-13.93, 1.91, 36.25], [-0.19, 4.67, 34.4], [-2.22, 0.6, 34.31], [-13.87, 0.56, 34.3], [-12.01, 4.66, 34.21], [-13.82, 1.92, 32.36], [-0.3, 3.35, 32.27], [-11.95, 3.32, 32.26], [-10.09, 1.91, 32.17], [-11.87, 4.64, 30.28], [-13.88, 0.58, 30.24], [-2.27, 0.58, 30.24], [-0.39, 4.7, 30.19], [-2.2, 1.78, 28.25], [-11.99, 3.51, 28.04], [-0.36, 3.19, 28.4], [-13.94, 1.96, 28.13], [-0.17, 4.51, 26.51], [-9.92, 0.67, 26.11], [-14.37, 0.75, 26.19], [-12.24, 4.93, 25.84]], "relaxed_positions_A": [[-5.31, 0.73, 7.11], [-7.9, 4.78, 7.11], [-7.12, 0.93, 6.88], [-9.71, 4.57, 6.88], [-5.18, 3.65, 8.43], [-7.77, 1.86, 8.43], [-7.13, 3.68, 8.47], [-9.72, 1.84, 8.47], [-5.19, 0.91, 10.08], [-7.78, 4.6, 10.08], [-7.14, 0.93, 10.06], [-9.73, 4.58, 10.06], [-5.18, 3.67, 11.65], [-7.77, 1.84, 11.65], [-7.14, 3.67, 11.65], [-9.73, 1.84, 11.65], [-5.18, 0.92, 13.24], [-7.77, 4.59, 13.24], [-7.14, 0.92, 13.24], [-9.73, 4.59, 13.24], [-5.18, 3.67, 14.83], [-7.77, 1.84, 14.83], [-7.14, 3.67, 14.83], [-9.73, 1.84, 14.83], [-5.18, 0.92, 16.42], [-7.77, 4.59, 16.42], [-7.14, 0.92, 16.42], [-9.73, 4.59, 16.42], [-5.18, 3.67, 18.01], [-7.77, 1.84, 18.01], [-7.14, 3.67, 18.01], [-9.73, 1.84, 18.01], [-5.17, 0.92, 19.6], [-7.77, 4.6, 19.6], [-7.13, 0.92, 19.58], [-9.73, 4.59, 19.6], [-5.18, 3.68, 21.19], [-7.78, 1.85, 21.15], [-7.14, 3.67, 21.18], [-9.73, 1.82, 21.16], [-5.2, 0.95, 22.76], [-7.76, 4.62, 22.74], [-7.15, 0.93, 22.69], [-9.71, 4.54, 22.75], [-5.17, 3.74, 24.41], [-7.65, 1.74, 24.39], [-7.26, 3.77, 24.45], [-9.63, 1.72, 24.28], [-0.13, 0.73, 7.11], [-2.72, 4.78, 7.11], [-1.93, 0.93, 6.88], [-4.52, 4.57, 6.88], [-0.0, 3.65, 8.43], [-2.59, 1.86, 8.43], [-1.95, 3.68, 8.47], [-4.54, 1.84, 8.47], [-0.01, 0.91, 10.08], [-2.6, 4.6, 10.08], [-1.96, 0.93, 10.06], [-4.55, 4.58, 10.06], [-0.0, 3.67, 11.65], [-2.59, 1.84, 11.65], [-1.95, 3.67, 11.65], [-4.54, 1.84, 11.65], [-0.0, 0.92, 13.24], [-2.59, 4.59, 13.24], [-1.95, 0.92, 13.24], [-4.54, 4.59, 13.24], [-0.0, 3.67, 14.83], [-2.59, 1.84, 14.83], [-1.95, 3.67, 14.83], [-4.54, 1.84, 14.83], [-0.0, 0.92, 16.42], [-2.59, 4.59, 16.42], [-1.95, 0.92, 16.42], [-4.54, 4.59, 16.42], [-0.0, 3.67, 18.01], [-2.59, 1.84, 18.01], [-1.95, 3.67, 18.01], [-4.54, 1.84, 18.01], [-0.01, 0.91, 19.63], [-2.59, 4.6, 19.59], [-1.94, 0.92, 19.58], [-4.55, 4.6, 19.6], [-0.02, 3.66, 21.25], [-2.57, 1.84, 21.18], [-1.95, 3.68, 21.14], [-4.53, 1.86, 21.17], [-0.04, 0.85, 22.88], [-2.62, 4.58, 22.75], [-1.96, 0.89, 22.72], [-4.6, 4.63, 22.78], [-0.16, 3.52, 24.43], [-2.71, 1.86, 24.34], [-2.0, 3.57, 24.17], [-4.7, 1.9, 24.36], [-10.49, 0.73, 7.11], [-13.08, 4.78, 7.11], [-12.3, 0.93, 6.88], [-14.89, 4.57, 6.88], [-10.37, 3.65, 8.43], [-12.96, 1.86, 8.43], [-12.32, 3.68, 8.47], [-14.91, 1.84, 8.47], [-10.37, 0.91, 10.08], [-12.96, 4.6, 10.08], [-12.33, 0.93, 10.06], [-14.92, 4.58, 10.06], [-10.37, 3.67, 11.65], [-12.96, 1.84, 11.65], [-12.32, 3.67, 11.65], [-14.91, 1.84, 11.65], [-10.37, 0.92, 13.24], [-12.96, 4.59, 13.24], [-12.32, 0.92, 13.24], [-14.91, 4.59, 13.24], [-10.37, 3.67, 14.83], [-12.96, 1.84, 14.83], [-12.32, 3.67, 14.83], [-14.91, 1.84, 14.83], [-10.37, 0.92, 16.42], [-12.96, 4.59, 16.42], [-12.32, 0.92, 16.42], [-14.91, 4.59, 16.42], [-10.37, 3.67, 18.01], [-12.96, 1.84, 18.01], [-12.32, 3.67, 18.01], [-14.91, 1.84, 18.01], [-10.37, 0.9, 19.58], [-12.97, 4.59, 19.61], [-12.32, 0.92, 19.61], [-14.91, 4.58, 19.64], [-10.36, 3.64, 21.17], [-12.98, 1.85, 21.17], [-12.32, 3.69, 21.24], [-14.91, 1.8, 21.27], [-10.3, 0.86, 22.73], [-12.95, 4.65, 22.8], [-12.26, 0.96, 22.79], [-14.87, 4.53, 22.9], [-10.12, 3.54, 24.35], [-12.93, 2.02, 24.21], [-12.12, 3.77, 24.5], [-14.77, 1.75, 24.5], [-3.92, 4.62, 46.94], [-6.0, 0.23, 46.22], [-9.81, 0.16, 46.17], [-8.0, 4.38, 46.75], [-9.78, 1.91, 44.64], [-4.03, 3.37, 44.69], [-7.92, 3.33, 44.61], [-6.05, 1.93, 44.42], [-7.87, 4.67, 42.63], [-9.9, 0.6, 42.5], [-5.98, 0.55, 42.49], [-4.13, 4.63, 42.46], [-5.94, 1.93, 40.58], [-7.96, 3.37, 40.49], [-4.07, 3.33, 40.48], [-9.98, 1.92, 40.39], [-4.02, 4.69, 38.54], [-6.05, 0.61, 38.45], [-9.93, 0.58, 38.44], [-8.07, 4.68, 38.35], [-9.87, 1.93, 36.49], [-4.13, 3.37, 36.4], [-8.01, 3.33, 36.4], [-6.15, 1.92, 36.31], [-7.96, 4.69, 34.45], [-9.98, 0.61, 34.36], [-6.09, 0.58, 34.35], [-4.23, 4.68, 34.26], [-6.04, 1.93, 32.41], [-8.07, 3.37, 32.32], [-4.17, 3.33, 32.31], [-2.31, 1.92, 32.22], [-4.12, 4.7, 30.43], [-6.16, 0.6, 30.25], [-10.02, 0.6, 30.25], [-8.19, 4.67, 30.09], [-10.0, 1.97, 28.27], [-4.19, 3.32, 28.37], [-8.06, 3.3, 28.09], [-6.23, 1.93, 28.12], [-8.34, 4.19, 25.8], [-2.3, 0.27, 26.2], [-5.86, 1.12, 25.89], [-4.59, 4.76, 26.38], [-11.7, 4.62, 46.94], [-13.78, 0.23, 46.22], [-2.04, 0.16, 46.17], [-0.22, 4.38, 46.75], [-2.0, 1.91, 44.64], [-11.8, 3.37, 44.69], [-0.14, 3.33, 44.61], [-13.82, 1.93, 44.42], [-0.09, 4.67, 42.63], [-2.13, 0.6, 42.5], [-13.76, 0.55, 42.49], [-11.9, 4.63, 42.46], [-13.71, 1.93, 40.58], [-0.19, 3.37, 40.49], [-11.84, 3.33, 40.48], [-2.21, 1.92, 40.39], [-11.79, 4.69, 38.54], [-13.82, 0.61, 38.45], [-2.15, 0.58, 38.44], [-0.29, 4.68, 38.35], [-2.1, 1.93, 36.49], [-11.9, 3.37, 36.4], [-0.23, 3.33, 36.4], [-13.92, 1.92, 36.31], [-0.18, 4.69, 34.45], [-2.21, 0.61, 34.36], [-13.86, 0.58, 34.35], [-12.0, 4.68, 34.26], [-13.81, 1.93, 32.41], [-0.29, 3.37, 32.32], [-11.95, 3.33, 32.31], [-10.08, 1.92, 32.22], [-11.86, 4.66, 30.33], [-13.87, 0.59, 30.28], [-2.27, 0.58, 30.3], [-0.38, 4.7, 30.23], [-2.2, 1.8, 28.33], [-12.01, 3.52, 28.09], [-0.35, 3.2, 28.44], [-13.94, 1.94, 28.14], [-0.21, 4.49, 26.53], [-9.9, 0.68, 26.13], [-14.4, 0.73, 26.19], [-12.24, 4.93, 25.88]], "largest_force_eV_per_A": 0.057}, "run_times": ["structure search with the learned potential PET-MAD and D3 (232 atoms): 340 s on 16 vCPUs (AMD EPYC).", "r²SCAN+rVV10 potentials and edges of a bulk crystal in our DFT code, 2 runs (4 atoms): 5 to 6 s each on 16 vCPUs (AMD EPYC, Intel Xeon).", "HSE06 band edges of a bulk crystal in our DFT code, 2 runs (4 atoms): 8 to 9 s each on 16 vCPUs (AMD EPYC, Intel Xeon).", "r²SCAN+rVV10 relaxation of a slab in our DFT code, 3 runs (88 to 232 atoms): 120 to 1,388 s each on 16 vCPUs (Intel Xeon).", "r²SCAN+rVV10 single point of a slab in our DFT code, 3 runs (88 to 232 atoms): 53 to 331 s each on 16 vCPUs (Intel Xeon)."]}